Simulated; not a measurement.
{"material": "Fm-3m YN(100) on Cmce P(010)", "family": "junctions of semiconductors and insulators", "design": {"substrate": "P", "film": "YN", "fit": 1}, "method": "One abrupt interface between two stoichiometric slabs in vacuum, at 0 K, with the film strained to the substrate. Each crystal was relaxed beforehand in r²SCAN+rVV10 in VASP. The learned potential PET-MAD ranked its faces and endings, and with D3 chose the arrangement, and but for a ferromagnet set the film's thinning and inner displacements and each slab's far face, which DFT holds as they are. r²SCAN+rVV10 in our DFT code (PAW, 480 eV, dipole correction) relaxed up to 6 Å on each side of the interface, and the same atoms of each slab alone, for up to three pairs of endings. The values are those of the pair with the highest work of separation less what its two cuts cost in the potential. Band edges are those of the unstrained bulk crystals in HSE06, plus any spin–orbit shift from r²SCAN in VASP, lined up by the atoms' potentials in each slab's middle, and followed to the interface along any field there.", "check_against_measurements": {"summary": "The valence offsets were compared with published measurements on 103 pairs, whatever face was measured, and the conduction offsets on 40, many of them derived from measured gaps. They were 0.91 and 0.93 eV off (root mean square). Half of the valence offsets were within 0.38 eV, but 19 missed by over 1 eV, and the worst by 3.9 eV. Sorted afterwards, those with a face that is said to be made neutral by a partly filled plane, or with a warning of a field, did no better than predicting no change, and those with a gap of over 6 eV were about 1.2 eV off. The work and the dipole are unchecked. About a fifth of the library was added after this comparison: most of its magnets, ordered alloys and semimetals, every crystal of over 24 atoms, and those with Pr, Nd or a noble gas.", "properties": {"valence offset": {"bar": "missed, with a mean error in a change of 0.92 eV, against a bar of 0.35 and 1.76 for predicting no change", "least_change_taken_as_resolved": "0.95 eV"}, "conduction offset": {"bar": "missed, with a mean error in a change of 0.70 eV, against a bar of 0.35 and 1.42 for predicting no change", "least_change_taken_as_resolved": "0.95 eV"}}}, "known_limit": "Our DFT code often warns that a k-mesh, which is shifted off Γ, lacks the crystal's symmetry. For 107 bulk crystals with that warning, the HSE06 gaps were within 0.1 eV of VASP's. Its effect on the slabs is untested.", "warnings": ["Nothing tests whether the two crystals would react, or whether this interface could be grown. Other faces, endings or oxygen contents can give very different values."], "caution": "Some of these results are doubtful; see the notes after them.", "substrate": {"formula": "P", "space_group": "Cmce", "lattice_lengths_A": [3.287, 10.659, 4.484], "face": "(010)", "cells_in_the_ending": 1, "outer_planes_before_relaxing": "P₂, P₂ at 2.1 Å", "hse06_gap_eV": 0.39, "spin_orbit_coupling_included": false, "bare_ionisation_energy_eV": 4.67, "bare_electron_affinity_eV": 4.27}, "film": {"formula": "YN", "space_group": "Fm-3m", "lattice_lengths_A": [4.887, 4.887, 4.887], "face": "(100)", "cells_in_the_ending": 1, "outer_planes_before_relaxing": "YN, YN at 2.4 Å", "hse06_gap_eV": 1.06, "spin_orbit_coupling_included": true, "bare_ionisation_energy_eV": 3.39, "bare_electron_affinity_eV": 2.32}, "fit": "4 cells of YN(100) on 3 of P(010), with [011] along [100], in 44.2 Å² and 140 atoms; the film is strained by −2.7% and −4.9% in the plane and +1.7% along its normal", "values": {"valence_offset_eV": 0.13, "conduction_offset_eV": 0.8, "work_of_separation_J_per_m2": 0.63, "shortest_distance_across_A": 3.16, "interface_dipole_eV": -1.15, "alignment": "between types I and II, as the two valence edges are nearly level"}, "standard_errors": {"valence_offset_eV": 0.2, "conduction_offset_eV": 0.2}, "definitions": {"valence_offset_eV": "The film's valence edge less the substrate's.", "conduction_offset_eV": "The film's conduction edge less the substrate's.", "work_of_separation_J_per_m2": "The energy to part the interface into two relaxed slabs, with the film still strained.", "shortest_distance_across_A": "The shortest distance between an atom of the substrate and one of the film.", "interface_dipole_eV": "How far joining raises the film's levels against the substrate's, from where a common vacuum level puts them.", "standard_errors": "Rough allowances for tied endings, a field in a slab or charge in r²SCAN's bands. They aren't statistical, and leave out the method's own error."}, "search": ["the learned potential PET-MAD, with D3's dispersion, relaxed 32 placings, and has a work of separation of 1.06 J/m² for this one", "P ends, before relaxing and in one cell of its face, in P₂, P₂ at 2.1 Å", "YN ends, before relaxing and in one cell of its face, in YN, YN at 2.4 Å"], "other_endings": [], "bonding": "shortest distance across 3.16 Å (Y–P, the film's atom first); contacts within 1.17 times their covalent radii and 0.7 Å of both atoms' shortest: Y–P 9.0 per nm² at 3.16–3.33 Å", "structure": {"cell_A": [[3.287, 0.0, 0.0], [0.0, 13.451, 0.0], [0.0, 0.0, 64.0]], "symbols": "P P P P P P P P P P P P P P P P P P P P P P P P P P P P P P P P P P P P P P P P P P P P P P P P P P P P P P P P P P P P Y N Y N Y N Y N Y N Y N Y N Y N Y N Y N Y N Y N Y N Y N Y N Y N Y N Y N Y N Y N Y N Y N Y N Y N Y N Y N Y N Y N Y N Y N Y N Y N Y N Y N Y N Y N Y N Y N Y N Y N", "substrate_atoms": 60, "positions_from_the_learned_potential_A": [[1.64, 1.89, 7.63], [3.28, 0.44, 7.63], [1.64, 2.67, 9.72], [3.28, 4.14, 9.72], [0.0, 1.85, 12.94], [1.64, 0.39, 12.94], [0.0, 2.63, 15.05], [1.64, 4.1, 15.05], [1.64, 1.85, 18.27], [0.0, 0.39, 18.27], [1.64, 2.63, 20.38], [0.0, 4.1, 20.38], [0.0, 1.85, 23.6], [1.64, 0.39, 23.6], [0.0, 2.63, 25.71], [1.64, 4.1, 25.71], [1.68, 1.7, 28.8], [0.04, 0.23, 28.88], [1.69, 2.39, 30.92], [0.03, 3.86, 31.03], [1.64, 6.38, 7.63], [3.28, 4.92, 7.63], [1.64, 7.16, 9.72], [3.28, 8.62, 9.72], [0.0, 6.34, 12.94], [1.64, 4.87, 12.94], [0.0, 7.11, 15.05], [1.64, 8.58, 15.05], [1.64, 6.34, 18.27], [0.0, 4.87, 18.27], [1.64, 7.11, 20.38], [0.0, 8.58, 20.38], [0.0, 6.34, 23.6], [1.64, 4.87, 23.6], [0.0, 7.11, 25.71], [1.64, 8.58, 25.71], [1.67, 6.27, 29.0], [0.02, 4.81, 28.99], [1.65, 7.16, 31.07], [3.28, 8.63, 30.98], [1.64, 10.86, 7.63], [3.28, 9.4, 7.63], [1.64, 11.64, 9.72], [3.28, 13.1, 9.72], [0.0, 10.82, 12.94], [1.64, 9.35, 12.94], [0.0, 11.6, 15.05], [1.64, 13.06, 15.05], [1.64, 10.82, 18.27], [0.0, 9.35, 18.27], [1.64, 11.6, 20.38], [0.0, 13.06, 20.38], [0.0, 10.82, 23.6], [1.64, 9.35, 23.6], [0.0, 11.6, 25.71], [1.64, 13.06, 25.71], [1.66, 10.79, 28.88], [0.02, 9.32, 28.84], [1.67, 11.49, 31.03], [0.02, 12.97, 31.03], [1.09, 8.84, 56.37], [2.73, 7.16, 56.31], [2.73, 10.52, 53.93], [1.08, 8.84, 53.94], [1.09, 8.84, 51.44], [2.73, 10.52, 51.44], [2.73, 7.16, 48.95], [1.09, 8.84, 48.95], [1.09, 8.84, 46.47], [2.73, 7.16, 46.47], [2.73, 10.52, 43.98], [1.09, 8.84, 43.98], [1.09, 8.84, 41.5], [2.73, 10.52, 41.5], [2.73, 10.52, 39.01], [1.09, 8.84, 39.01], [1.09, 8.85, 36.49], [2.73, 7.16, 36.53], [2.73, 10.5, 33.91], [1.1, 8.84, 34.17], [1.09, 5.47, 56.37], [2.73, 3.79, 56.31], [2.73, 7.16, 53.93], [1.08, 5.48, 53.94], [1.09, 5.48, 51.44], [2.73, 7.16, 51.44], [2.73, 3.8, 48.95], [1.09, 5.48, 48.95], [1.09, 5.48, 46.47], [2.73, 3.8, 46.47], [2.73, 7.16, 43.98], [1.09, 5.48, 43.98], [1.09, 5.48, 41.5], [2.73, 7.16, 41.5], [2.73, 7.16, 39.01], [1.09, 5.48, 39.01], [1.09, 5.48, 36.53], [2.73, 3.79, 36.55], [2.73, 7.13, 34.04], [1.08, 5.47, 34.23], [1.09, 2.11, 56.37], [2.73, 0.43, 56.31], [2.73, 3.79, 53.93], [1.08, 2.11, 53.94], [1.09, 2.11, 51.44], [2.73, 3.8, 51.44], [2.73, 0.43, 48.95], [1.09, 2.11, 48.95], [1.09, 2.11, 46.47], [2.73, 0.43, 46.47], [2.73, 3.8, 43.98], [1.09, 2.11, 43.98], [1.09, 2.11, 41.5], [2.73, 3.8, 41.5], [2.73, 3.8, 39.01], [1.09, 2.11, 39.01], [1.08, 2.1, 36.5], [2.73, 0.43, 36.53], [2.72, 3.81, 34.06], [1.06, 2.11, 34.19], [1.09, 12.2, 56.37], [2.73, 10.52, 56.31], [2.73, 0.43, 53.93], [1.08, 12.2, 53.94], [1.09, 12.2, 51.44], [2.73, 0.43, 51.44], [2.73, 10.52, 48.95], [1.09, 12.2, 48.95], [1.09, 12.2, 46.47], [2.73, 10.52, 46.47], [2.73, 0.43, 43.98], [1.09, 12.2, 43.98], [1.09, 12.2, 41.5], [2.73, 0.43, 41.5], [2.73, 0.43, 39.01], [1.09, 12.2, 39.01], [1.09, 12.2, 36.47], [2.73, 10.52, 36.52], [2.72, 0.45, 33.95], [1.08, 12.2, 34.15]], "relaxed_positions_A": [[1.64, 1.89, 7.63], [3.28, 0.44, 7.63], [1.64, 2.67, 9.72], [3.28, 4.14, 9.72], [0.0, 1.85, 12.94], [1.64, 0.39, 12.94], [0.0, 2.63, 15.05], [1.64, 4.1, 15.05], [1.64, 1.85, 18.27], [0.0, 0.39, 18.27], [1.64, 2.63, 20.38], [0.0, 4.1, 20.38], [0.0, 1.85, 23.6], [1.64, 0.39, 23.6], [0.0, 2.63, 25.71], [1.64, 4.1, 25.71], [1.66, 1.7, 28.8], [0.01, 0.22, 28.88], [1.67, 2.4, 30.94], [0.02, 3.88, 31.02], [1.64, 6.38, 7.63], [3.28, 4.92, 7.63], [1.64, 7.16, 9.72], [3.28, 8.62, 9.72], [0.0, 6.34, 12.94], [1.64, 4.87, 12.94], [0.0, 7.11, 15.05], [1.64, 8.58, 15.05], [1.64, 6.34, 18.27], [0.0, 4.87, 18.27], [1.64, 7.11, 20.38], [0.0, 8.58, 20.38], [0.0, 6.34, 23.6], [1.64, 4.87, 23.6], [0.0, 7.11, 25.71], [1.64, 8.58, 25.71], [1.65, 6.27, 28.97], [0.02, 4.8, 28.96], [1.65, 7.15, 31.06], [3.29, 8.64, 31.0], [1.64, 10.86, 7.63], [3.28, 9.4, 7.63], [1.64, 11.64, 9.72], [3.28, 13.1, 9.72], [0.0, 10.82, 12.94], [1.64, 9.35, 12.94], [0.0, 11.6, 15.05], [1.64, 13.06, 15.05], [1.64, 10.82, 18.27], [0.0, 9.35, 18.27], [1.64, 11.6, 20.38], [0.0, 13.06, 20.38], [0.0, 10.82, 23.6], [1.64, 9.35, 23.6], [0.0, 11.6, 25.71], [1.64, 13.06, 25.71], [1.66, 10.79, 28.88], [0.02, 9.31, 28.85], [1.66, 11.49, 31.04], [0.02, 12.98, 31.05], [1.08, 8.84, 56.43], [2.73, 7.16, 56.36], [2.73, 10.52, 53.98], [1.08, 8.84, 53.99], [1.08, 8.84, 51.49], [2.73, 10.52, 51.49], [2.73, 7.16, 49.01], [1.08, 8.84, 49.01], [1.08, 8.84, 46.52], [2.73, 7.16, 46.52], [2.73, 10.52, 44.03], [1.08, 8.84, 44.03], [1.08, 8.84, 41.55], [2.73, 10.52, 41.55], [2.73, 10.52, 39.06], [1.08, 8.84, 39.06], [1.09, 8.84, 36.56], [2.73, 7.16, 36.57], [2.73, 10.5, 34.04], [1.1, 8.83, 34.2], [1.08, 5.47, 56.43], [2.73, 3.79, 56.36], [2.73, 7.16, 53.98], [1.08, 5.48, 53.99], [1.08, 5.48, 51.49], [2.73, 7.16, 51.49], [2.73, 3.8, 49.01], [1.08, 5.48, 49.01], [1.08, 5.48, 46.52], [2.73, 3.8, 46.52], [2.73, 7.16, 44.03], [1.08, 5.48, 44.03], [1.08, 5.48, 41.55], [2.73, 7.16, 41.55], [2.73, 7.16, 39.06], [1.08, 5.48, 39.06], [1.09, 5.48, 36.59], [2.73, 3.79, 36.58], [2.73, 7.14, 34.11], [1.09, 5.47, 34.26], [1.08, 2.11, 56.43], [2.73, 0.43, 56.36], [2.73, 3.79, 53.98], [1.08, 2.11, 53.99], [1.08, 2.11, 51.49], [2.73, 3.8, 51.49], [2.73, 0.43, 49.01], [1.08, 2.11, 49.01], [1.08, 2.11, 46.52], [2.73, 0.43, 46.52], [2.73, 3.8, 44.03], [1.08, 2.11, 44.03], [1.08, 2.11, 41.55], [2.73, 3.8, 41.55], [2.73, 3.8, 39.06], [1.08, 2.11, 39.06], [1.08, 2.11, 36.57], [2.73, 0.43, 36.55], [2.73, 3.81, 34.13], [1.07, 2.12, 34.21], [1.08, 12.2, 56.43], [2.73, 10.52, 56.36], [2.73, 0.43, 53.98], [1.08, 12.2, 53.99], [1.08, 12.2, 51.49], [2.73, 0.43, 51.49], [2.73, 10.52, 49.01], [1.08, 12.2, 49.01], [1.08, 12.2, 46.52], [2.73, 10.52, 46.52], [2.73, 0.43, 44.03], [1.08, 12.2, 44.03], [1.08, 12.2, 41.55], [2.73, 0.43, 41.55], [2.73, 0.43, 39.06], [1.08, 12.2, 39.06], [1.08, 12.2, 36.54], [2.73, 10.52, 36.54], [2.73, 0.45, 34.07], [1.08, 12.2, 34.17]], "largest_force_eV_per_A": 0.033}, "notes_on_the_results": {"warnings": ["r²SCAN all but closes P's gap, so its edges are less sure.", "In the slab of YN, the elements' potentials have shifted from the bulk's by amounts that differ by 0.33 eV, and their mean places its edges.", "In r²SCAN's narrower gaps the two crystals' bands overlap, so charge that passes between them may make the offsets too small."]}, "run_times": ["structure search with the learned potential PET-MAD and D3 (140 atoms): 231 s on 16 vCPUs (AMD EPYC).", "r²SCAN+rVV10 potentials and edges of a bulk crystal in our DFT code, 2 runs (2 to 4 atoms): 4 to 6 s each on 16 vCPUs (AMD EPYC).", "HSE06 band edges of a bulk crystal in our DFT code, 2 runs (2 to 4 atoms): 5 to 7 s each on 16 vCPUs (AMD EPYC).", "r²SCAN+rVV10 relaxation of a slab in our DFT code, 3 runs (60 to 140 atoms): 50 to 441 s each on 16 vCPUs (AMD EPYC).", "r²SCAN+rVV10 single point of a slab in our DFT code, 3 runs (60 to 140 atoms): 34 to 169 s each on 16 vCPUs (AMD EPYC, Intel Xeon)."]}